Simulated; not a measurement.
{"property": "segregation of a dopant, solute or vacancy to a planar fault", "host": "SiC", "host_structure": "4H", "fault": "triple Shockley stacking fault (5,3) on (0 0 0 1)", "guest": "interstitial He, neutral", "series": ["Interstitials at the triple Shockley stacking fault (5,3) on (0 0 0 1) in 4H-SiC"], "definition": "A segregation energy is that of the cell with the guest at a site, less that with it at the reference, 15.0 Å from the fault's middle. A negative one means that the fault binds the guest. The fault's numbers are Zhdanov's, counted towards the Si face. The record is for this charge alone, which needn't be the stable one.", "method": "r²SCAN in VASP 6.6.1, with plane waves and PAW, in a fixed periodic cell of 288 sites, in which the faults lie 30 Å apart and the guest 10.7 Å from its images. The learned potential PET-MAD, which knows no charge, relaxed 37 starts, in the empty spheres and bonds near the fault and far from it. r²SCAN relaxed every atom from 9 starts, among them the potential's lowest forms, shaken and without symmetry. It took the PAW files C, Si and He, and our own optimiser moved the atoms. Any Bader charges are critic2's, on VASP's grid, and any moments are within the PAW spheres. The plane waves had a cutoff of 520 eV, with Gaussian smearing of 0.01 eV, and energies are taken to zero width. The k-mesh was 2×2×1, shifted off Γ. Each final structure was run with and without spin, unless it had closed shells and a gap of over 0.4 eV, and the lower state kept. HSE06 and PBEsol repeated the main sites as single points on r²SCAN's structures, at 520 and 520 eV. The structures were scaled by 1.001 for PBEsol, which brings the pure host to that functional's own volume. HSE06 began from r²SCAN's spin, at the one k-point (¼, ¼, ¼) and with a coarser grid for the orbitals, and its energies add r²SCAN's change from those to its own mesh and grid. There is no spin–orbit coupling, and no vibration or temperature. Neighbours are listed out to 2.30 Å, or to 1.22 times the nearest one's distance if that is more. The clean fault's and the perfect crystal's values are from smaller cells, with their own meshes and cutoffs.", "known_errors": "No segregation energy has been checked against a measurement. Wider or longer cells moved ten guests' energies by 0.003 eV (3%) on average, and at most by 0.019. A search with about three times the starts, and harder shakes, changed one of 32 cases drawn at random by over 0.01 eV: an interstitial H, by 0.08. None of those guests had a lone pair. Any checks and tests that are quoted were made in another program, our DFT code, on like cells. On 33 cases in semiconductors, the two programs' segregation energies differed on average by 0.005 eV (2%) in r²SCAN and 0.004 (2%) in HSE06, and at most by 0.04 of 1.5 eV.", "segregation_energy_on_the_lowest_site_found_near_the_fault's_middle_eV": {"r2SCAN": -0.004, "HSE06": -0.003, "PBEsol": -0.005}, "agreement": "Every method is within 0.01 of zero.", "sites": [{"height_ang": 0.31, "segregation_energy_eV": {"r2SCAN": 1.094}, "r2SCAN": {"neighbours_ang": "4 C at 1.935, 5 Si at 2.209, 1 Si at 2.212", "bader_charge_e": -0.1, "gap_on_a_mesh_that_misses_the_band_edges_eV": 2.41}}, {"height_ang": -0.32, "segregation_energy_eV": {"r2SCAN": 0.576, "HSE06": 0.569, "PBEsol": 0.54}, "r2SCAN": {"neighbours_ang": "3 Si at 1.942, 1 Si at 1.947, 6 C at 2.193", "bader_charge_e": -0.1, "gap_on_a_mesh_that_misses_the_band_edges_eV": 2.4}}, {"height_ang": 2.4, "segregation_energy_eV": {"r2SCAN": -0.004, "HSE06": -0.003, "PBEsol": -0.005}, "r2SCAN": {"neighbours_ang": "3 Si at 2.009, 3 C at 2.096, 3 C at 2.310", "bader_charge_e": -0.1, "gap_on_a_mesh_that_misses_the_band_edges_eV": 2.41}}, {"height_ang": 12.27, "segregation_energy_eV": {"r2SCAN": 0.595}, "r2SCAN": {"neighbours_ang": "4 Si at 1.944, 4 C at 2.191, 2 C at 2.194", "bader_charge_e": -0.1, "gap_on_a_mesh_that_misses_the_band_edges_eV": 2.42}}, {"height_ang": 14.99, "role": "the reference", "stands_at_eV": 0.0, "r2SCAN": {"neighbours_ang": "3 Si at 2.010, 3 C at 2.095, 3 C at 2.311", "bader_charge_e": -0.1, "gap_on_a_mesh_that_misses_the_band_edges_eV": 2.42}}], "relaxation_volume_at_the_reference_from_the_cell's_pressure_r2SCAN_ang3": 3.4, "clean_fault_r2SCAN": {"energy_mJ_per_m2": -3.8, "expansion_along_the_normal_ang": -0.014, "volume_for_each_site_ang3": 10.31}, "perfect_crystal_r2SCAN": {"space_group": "P6_3mc (186)", "unstrained_cell_to_which_the_indices_refer": {"a_ang": 3.076, "b_ang": 3.076, "c_ang": 10.071, "alpha": 90.0, "beta": 90.0, "gamma": 120.0}, "bulk_modulus_at_fixed_shape_and_sites_GPa": 228, "unstrained_gap_on_its_own_denser_mesh_eV": 2.61}, "structures_r2SCAN": {"about": "The atoms are those nearest the guest, in Å from it, with z along the fault's normal.", "cell_ang": [[9.228, -5.328, 0.0], [0.0, 10.655, 0.0], [-1.538, -0.888, 30.199]], "at_a_height_of_2.4_ang": ["He 0.000 0.000 0.000", "Si 0.000 1.820 -0.851", "Si 1.576 -0.911 -0.852", "Si -1.577 -0.911 -0.851", "C 0.000 1.804 1.065", "C 1.563 -0.903 1.065", "C -1.564 -0.903 1.065", "C 1.543 0.891 -1.470", "C -1.544 0.891 -1.470", "C 0.000 -1.783 -1.470", "Si 1.549 0.893 1.690", "Si -1.549 0.893 1.690", "Si 0.000 -1.789 1.690"], "at_the_reference": ["He 0.000 0.000 0.000", "Si -1.576 -0.910 -0.853", "Si 0.000 1.820 -0.853", "Si 1.577 -0.910 -0.853", "C -1.563 -0.903 1.064", "C 0.000 1.805 1.064", "C 1.563 -0.903 1.064", "C 1.544 0.891 -1.471", "C 0.000 -1.782 -1.471", "C -1.543 0.891 -1.471", "Si 1.549 0.894 1.688", "Si 0.000 -1.788 1.688", "Si -1.549 0.894 1.688"]}, "run_times": ["r²SCAN relaxation of the perfect crystal, in VASP (8 atoms): 614 s on 16 vCPUs (AMD EPYC).", "r²SCAN relaxation of a fault, with single points of it and of the perfect crystal, in VASP (24 atoms): 585 s on 32 vCPUs (AMD EPYC).", "a search of a guest's sites and forms on the learned potential PET-MAD (288 atoms): 312 s on 16 vCPUs (AMD EPYC).", "r²SCAN runs of the wide cell without a guest, in VASP, 2 runs (288 atoms): 1,106 to 6,563 s each on 32 vCPUs (AMD EPYC).", "r²SCAN relaxation and single point of a guest at one site, in VASP, 9 runs (289 atoms): 2,848 to 5,539 s each on 32 vCPUs (AMD EPYC).", "HSE06 single points on r²SCAN's structures, in VASP, 3 runs (289 atoms): 2,870 to 3,307 s each on 32 vCPUs (AMD EPYC).", "PBEsol search for the perfect crystal's volume, in VASP (8 atoms): 41 s on 16 vCPUs (AMD EPYC).", "PBEsol single points on r²SCAN's structures, in VASP, 3 runs (289 atoms): 422 to 718 s each on 32 vCPUs (AMD EPYC)."]}